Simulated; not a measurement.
{"material": "Fm-3m Ba₂MgWO₆(110) on F-43m BAs(110)", "family": "junctions of semiconductors and insulators", "design": {"substrate": "BAs", "film": "Ba2MgWO6", "fit": 1}, "method": "One abrupt interface between two stoichiometric slabs in vacuum, at 0 K, with the film strained to the substrate. Indices are on the axes of each space group's standard setting. Each crystal was relaxed beforehand in r²SCAN+rVV10 in VASP. The learned potential PET-MAD ranked its faces and endings, and with D3 chose the arrangement, and but for magnetic metals and some other magnets set the film's thinning and inner displacements and each slab's far face, which DFT holds as they are. r²SCAN+rVV10 in our DFT code (PAW, 480 eV, dipole correction) relaxed up to 6 Å on each side of the interface, and the same atoms of each slab alone, for up to three pairs of endings. The values are those of the pair with the highest work of separation less the cost of its two cuts, which is the potential's less what the bare slabs gain in DFT. Band edges are those of the unstrained bulk crystals in HSE06, plus any spin–orbit shift from r²SCAN in VASP, lined up by the atoms' potentials in each slab's middle, and followed to the interface along any field there.", "check_against_measurements": {"summary": "The valence offsets were compared with published measurements on 103 pairs, whatever face was measured, and the conduction offsets on 40, many of them derived from measured gaps. They were 0.91 and 0.93 eV off (root mean square). Half of the valence offsets were within 0.38 eV, but 19 missed by over 1 eV, and the worst by 3.9 eV. Sorted afterwards, those with a face that is said to be made neutral by a partly filled plane, or with a warning of a field, did no better than predicting no change, and those with a gap of over 6 eV were about 1.2 eV off. The work and the dipole are unchecked. About a fifth of the library was added after this comparison: most of its magnets, ordered alloys and semimetals, every crystal of over 24 atoms, and those with Pr, Nd or a noble gas.", "properties": {"valence offset": {"bar": "missed, with a mean error in a change of 0.92 eV, against a bar of 0.35 and 1.76 for predicting no change", "least_change_taken_as_resolved": "0.95 eV"}, "conduction offset": {"bar": "missed, with a mean error in a change of 0.70 eV, against a bar of 0.35 and 1.42 for predicting no change", "least_change_taken_as_resolved": "0.95 eV"}}}, "known_limit": "Our DFT code often warns that a k-mesh, which is shifted off Γ, lacks the crystal's symmetry. For 107 bulk crystals with that warning, the HSE06 gaps were within 0.1 eV of VASP's. Its effect on the slabs is untested.", "warnings": ["Nothing tests how far the two crystals would react in time, or whether this interface could be grown. Other faces, endings or oxygen contents can give very different values."], "caution": "Some of these results are doubtful; see the notes after them.", "substrate": {"formula": "BAs", "space_group": "F-43m", "lattice_lengths_A": [4.78, 4.78, 4.78], "face": "(110)", "cells_in_the_ending": 1, "outer_planes_before_relaxing": "BAs, BAs at 1.7 Å", "on_the_relaxed_bare_face": "each element's outermost atom lies at a depth of 0.0 Å for As and 0.5 Å for B", "hse06_gap_eV": 1.75, "r2scan_rvv10_gap_without_spin_orbit_coupling_eV": 1.34, "spin_orbit_coupling_included": true, "bare_ionisation_energy_eV": 5.45, "bare_electron_affinity_eV": 3.69}, "film": {"formula": "Ba2MgWO6", "space_group": "Fm-3m", "lattice_lengths_A": [8.076, 8.076, 8.076], "face": "(110)", "cells_in_the_ending": 1, "outer_planes_before_relaxing": "O₂, Ba₂MgWO₂ at 1.4 Å, O₄ at 2.8 Å (the cut goes through a plane of O₄, and leaves it partly filled, with O₂)", "on_the_relaxed_bare_face": "each element's outermost atom lies at a depth of 0.0 Å for O, 1.1 Å for W, 1.3 Å for Ba and 1.6 Å for Mg", "note": "The lattice lengths are the unstrained crystal's, and the bare levels the strained film's.", "hse06_gap_eV": 4.29, "r2scan_rvv10_gap_without_spin_orbit_coupling_eV": 3.31, "spin_orbit_coupling_included": true, "bare_ionisation_energy_eV": 7.06, "bare_electron_affinity_eV": 2.77}, "fit": "1 cell of Ba₂MgWO₆(110) on 3 of BAs(110), with [1-10] along [1-1-2], in 48.5 Å² and 154 atoms; the film is strained by +2.5% and +2.5% in the plane and −1.2% along its normal", "values": {"valence_offset_eV": -3.47, "conduction_offset_eV": -0.93, "work_of_separation_J_per_m2": 0.84, "shortest_distance_across_A": 1.43, "interface_dipole_eV": -1.85, "alignment": "staggered (type II), with the lower conduction edge in Ba₂MgWO₆ and the higher valence edge in BAs"}, "standard_errors": {}, "definitions": {"valence_offset_eV": "The film's valence edge less the substrate's.", "conduction_offset_eV": "The film's conduction edge less the substrate's.", "work_of_separation_J_per_m2": "The energy to part the interface into two relaxed slabs, with the film still strained.", "shortest_distance_across_A": "The shortest distance between an atom of the substrate and one of the film.", "interface_dipole_eV": "How far joining raises the film's levels against the substrate's, from where a common vacuum level puts them."}, "search": ["the learned potential PET-MAD, with D3's dispersion, relaxed 32 placings, and has a work of separation of 1.13 J/m² for this one", "BAs ends, before relaxing and in one cell of its face, in BAs, BAs at 1.7 Å", "Ba₂MgWO₆ ends, before relaxing and in one cell of its face, in O₂, Ba₂MgWO₂ at 1.4 Å, O₄ at 2.8 Å (the cut goes through a plane of O₄, and leaves it partly filled, with O₂)"], "other_endings": [], "bonding": "shortest distance across 1.43 Å (O–B, the film's atom first); contacts within 1.17 times their covalent radii and 0.7 Å of both atoms' shortest: O–B 2.1 per nm² at 1.43 Å, O–As 2.1 per nm² at 1.86 Å, Mg–As 2.1 per nm² at 2.84 Å, Ba–B 2.1 per nm² at 3.05 Å, Ba–As 2.1 per nm² at 3.13 Å", "structure": {"cell_A": [[3.38, 4.78, 0.0], [-6.761, 4.78, 0.0], [0.0, 0.0, 57.6]], "symbols": "B As B As B As B As B As B As B As B As B As B As B As B As B As B As B As B As B As B As B As B As B As B As B As B As B As B As B As B As B As B As B As B As B As B As B As B As B As B As B As B As B As B As O O Ba Ba Mg W O O O O O O Ba Ba Mg W O O O O O O Ba Ba Mg W O O O O O O Ba Ba Mg W O O O O O O Ba Ba Mg W O O O O O O Ba Ba Mg W O O O O O O Ba Ba Mg W O O O O", "substrate_atoms": 84, "positions_from_the_learned_potential_A": [[-1.69, 6.9, 7.8], [-3.38, 5.9, 7.27], [-3.38, 9.56, 9.1], [-5.07, 3.61, 9.11], [-1.69, 7.16, 10.82], [-3.38, 5.97, 10.8], [-3.38, 4.78, 12.49], [-1.69, 8.37, 12.49], [-1.69, 7.17, 14.18], [-3.38, 5.98, 14.18], [-3.38, 4.78, 15.87], [-5.07, 3.59, 15.87], [-1.69, 7.17, 17.56], [-3.38, 5.98, 17.56], [-3.38, 9.56, 19.25], [-5.07, 3.59, 19.25], [-1.69, 7.17, 20.94], [-3.38, 5.98, 20.94], [-3.38, 4.78, 22.63], [-5.07, 3.59, 22.63], [-1.69, 7.17, 24.32], [-3.38, 5.98, 24.32], [-3.38, 4.77, 25.99], [-5.07, 3.58, 26.03], [-1.69, 7.15, 27.74], [-3.39, 5.98, 27.7], [-3.44, 4.58, 29.11], [-1.74, 8.36, 29.57], [-5.07, 6.9, 7.8], [-0.0, 1.12, 7.27], [-0.0, 4.78, 9.1], [1.69, 3.61, 9.11], [-5.07, 7.16, 10.82], [0.0, 1.19, 10.8], [0.0, 0.0, 12.49], [1.69, 3.59, 12.49], [1.69, 2.39, 14.18], [0.0, 1.2, 14.18], [0.0, 0.0, 15.87], [1.69, 3.59, 15.87], [-5.07, 7.17, 17.56], [0.0, 1.2, 17.56], [-0.0, 4.78, 19.25], [1.69, 3.59, 19.25], [1.69, 2.39, 20.94], [0.0, 1.2, 20.94], [0.0, 0.0, 22.63], [1.69, 3.59, 22.63], [-5.07, 7.17, 24.32], [-0.0, 1.2, 24.32], [-3.38, 9.55, 25.99], [1.69, 3.58, 25.99], [-5.07, 7.16, 27.65], [0.01, 1.23, 27.67], [-3.38, 9.35, 29.02], [1.76, 3.49, 29.37], [-1.69, 2.12, 7.8], [-0.0, 5.9, 7.27], [-3.38, 4.78, 9.1], [-1.69, 3.61, 9.11], [-1.69, 2.38, 10.82], [0.0, 5.97, 10.8], [0.0, 4.78, 12.49], [-1.69, 3.59, 12.49], [-1.69, 2.39, 14.18], [0.0, 5.98, 14.18], [0.0, 4.78, 15.87], [-1.69, 3.59, 15.87], [-1.69, 2.39, 17.56], [0.0, 5.98, 17.56], [-3.38, 4.78, 19.25], [-1.69, 3.59, 19.25], [-1.69, 2.39, 20.94], [0.0, 5.98, 20.94], [0.0, 4.78, 22.63], [-1.69, 3.59, 22.63], [-1.69, 2.39, 24.32], [-0.0, 5.98, 24.32], [-0.0, 4.78, 26.02], [-1.69, 3.59, 26.0], [-1.7, 2.35, 27.67], [-0.01, 5.97, 27.73], [0.08, 4.76, 29.43], [-1.7, 3.63, 29.25], [0.05, 5.13, 50.32], [-1.7, 2.67, 50.33], [-2.33, 4.97, 49.06], [0.67, 2.84, 49.06], [-2.52, 8.68, 48.75], [0.86, 6.29, 49.22], [2.52, 5.12, 49.05], [-0.79, 7.45, 49.06], [-1.71, 2.66, 47.68], [0.06, 5.15, 47.68], [-4.97, 5.21, 47.67], [-3.44, 7.37, 47.67], [2.48, 5.16, 46.28], [-0.75, 7.43, 46.28], [-0.83, 3.9, 46.26], [-4.21, 6.29, 46.24], [-2.63, 5.17, 46.25], [0.98, 2.63, 46.25], [-3.4, 7.42, 44.9], [-5.01, 5.17, 44.9], [0.06, 5.17, 44.8], [-1.71, 2.64, 44.8], [-2.51, 5.09, 43.44], [0.86, 2.71, 43.44], [-2.52, 8.68, 43.44], [0.86, 6.29, 43.44], [2.45, 5.18, 43.44], [-0.72, 7.4, 43.44], [-1.71, 2.64, 42.08], [0.06, 5.17, 42.08], [-5.01, 5.17, 41.98], [-3.4, 7.42, 41.98], [2.56, 5.09, 40.62], [-0.83, 7.49, 40.62], [-0.83, 3.9, 40.62], [-4.21, 6.29, 40.62], [-2.62, 5.18, 40.62], [0.97, 2.62, 40.62], [-3.4, 7.42, 39.26], [-5.01, 5.17, 39.26], [0.06, 5.17, 39.16], [-1.71, 2.64, 39.16], [-2.51, 5.09, 37.8], [0.86, 2.71, 37.8], [-2.52, 8.68, 37.8], [0.86, 6.29, 37.8], [2.45, 5.18, 37.8], [-0.72, 7.4, 37.8], [-1.71, 2.64, 36.44], [0.06, 5.17, 36.44], [-5.01, 5.15, 36.24], [-3.39, 7.43, 36.24], [2.55, 5.1, 35.01], [-0.81, 7.49, 35.03], [-0.83, 3.9, 35.02], [-4.21, 6.3, 34.94], [-2.62, 5.18, 34.91], [0.98, 2.63, 34.95], [-3.45, 7.39, 33.48], [-5.0, 5.2, 33.49], [0.05, 5.11, 33.47], [-1.69, 2.65, 33.53], [-2.45, 5.11, 32.19], [0.74, 2.71, 32.23], [-2.51, 8.66, 32.27], [0.86, 6.31, 32.21], [2.44, 5.2, 32.19], [-0.69, 7.42, 32.35], [-1.67, 2.79, 30.89], [0.06, 5.36, 30.73]], "relaxed_positions_A": [[-1.69, 6.9, 7.8], [-3.38, 5.9, 7.27], [-3.38, 9.56, 9.1], [-5.07, 3.61, 9.11], [-1.69, 7.16, 10.82], [-3.38, 5.97, 10.8], [-3.38, 4.78, 12.49], [-1.69, 8.37, 12.49], [-1.69, 7.17, 14.18], [-3.38, 5.98, 14.18], [-3.38, 4.78, 15.87], [-5.07, 3.59, 15.87], [-1.69, 7.17, 17.56], [-3.38, 5.98, 17.56], [-3.38, 9.56, 19.25], [-5.07, 3.59, 19.25], [-1.69, 7.17, 20.94], [-3.38, 5.98, 20.94], [-3.38, 4.78, 22.63], [-5.07, 3.59, 22.63], [-1.69, 7.17, 24.32], [-3.38, 5.98, 24.32], [-3.38, 4.78, 26.01], [-5.07, 3.58, 26.04], [-1.73, 7.16, 27.74], [-3.39, 5.95, 27.72], [-3.42, 4.72, 29.32], [-1.71, 8.39, 29.57], [-5.07, 6.9, 7.8], [-0.0, 1.12, 7.27], [-0.0, 4.78, 9.1], [1.69, 3.61, 9.11], [-5.07, 7.16, 10.82], [0.0, 1.19, 10.8], [0.0, 0.0, 12.49], [1.69, 3.59, 12.49], [1.69, 2.39, 14.18], [0.0, 1.2, 14.18], [0.0, 0.0, 15.87], [1.69, 3.59, 15.87], [-5.07, 7.17, 17.56], [0.0, 1.2, 17.56], [0.0, 4.78, 19.25], [1.69, 3.59, 19.25], [1.69, 2.39, 20.94], [0.0, 1.2, 20.94], [0.0, 0.0, 22.63], [1.69, 3.59, 22.63], [-5.07, 7.17, 24.32], [0.0, 1.2, 24.32], [-3.39, 9.54, 25.98], [1.69, 3.58, 26.0], [-5.07, 7.14, 27.64], [0.0, 1.21, 27.66], [-3.37, 9.32, 29.01], [1.75, 3.46, 29.37], [-1.69, 2.12, 7.8], [-0.0, 5.9, 7.27], [-3.38, 4.78, 9.1], [-1.69, 3.61, 9.11], [-1.69, 2.38, 10.82], [0.0, 5.97, 10.8], [0.0, 4.78, 12.49], [-1.69, 3.59, 12.49], [-1.69, 2.39, 14.18], [0.0, 5.98, 14.18], [0.0, 4.78, 15.87], [-1.69, 3.59, 15.87], [-1.69, 2.39, 17.56], [0.0, 5.98, 17.56], [-3.38, 4.78, 19.25], [-1.69, 3.59, 19.25], [-1.69, 2.39, 20.94], [0.0, 5.98, 20.94], [0.0, 4.78, 22.63], [-1.69, 3.59, 22.63], [-1.69, 2.39, 24.32], [0.0, 5.98, 24.32], [-0.01, 4.78, 26.03], [-1.7, 3.59, 26.01], [-1.7, 2.35, 27.68], [-0.02, 5.98, 27.75], [0.07, 4.75, 29.45], [-1.73, 3.65, 29.25], [0.06, 5.14, 50.33], [-1.68, 2.68, 50.33], [-2.31, 4.98, 49.06], [0.69, 2.85, 49.06], [-2.5, 8.69, 48.75], [0.88, 6.3, 49.23], [2.53, 5.13, 49.06], [-0.77, 7.46, 49.06], [-1.69, 2.66, 47.69], [0.07, 5.16, 47.69], [-4.95, 5.22, 47.67], [-3.42, 7.38, 47.68], [2.5, 5.16, 46.29], [-0.73, 7.44, 46.29], [-0.81, 3.91, 46.26], [-4.19, 6.3, 46.24], [-2.61, 5.18, 46.25], [1.0, 2.64, 46.25], [-3.39, 7.43, 44.91], [-4.99, 5.18, 44.91], [0.08, 5.18, 44.8], [-1.69, 2.64, 44.8], [-2.49, 5.1, 43.44], [0.88, 2.72, 43.44], [-2.5, 8.69, 43.44], [0.88, 6.3, 43.44], [2.47, 5.19, 43.44], [-0.7, 7.41, 43.44], [-1.7, 2.65, 42.09], [0.08, 5.18, 42.08], [-4.99, 5.18, 41.98], [-3.38, 7.42, 41.98], [2.58, 5.1, 40.62], [-0.81, 7.5, 40.62], [-0.81, 3.91, 40.62], [-4.19, 6.3, 40.62], [-2.6, 5.19, 40.62], [0.99, 2.63, 40.62], [-3.39, 7.43, 39.27], [-4.99, 5.18, 39.26], [0.08, 5.18, 39.16], [-1.69, 2.64, 39.16], [-2.49, 5.1, 37.8], [0.88, 2.72, 37.8], [-2.5, 8.69, 37.8], [0.88, 6.3, 37.8], [2.47, 5.19, 37.8], [-0.7, 7.41, 37.8], [-1.7, 2.65, 36.44], [0.08, 5.18, 36.44], [-4.99, 5.15, 36.29], [-3.38, 7.44, 36.3], [2.57, 5.1, 34.99], [-0.8, 7.5, 35.02], [-0.81, 3.91, 35.0], [-4.18, 6.3, 34.97], [-2.6, 5.18, 34.97], [0.99, 2.65, 35.0], [-3.41, 7.42, 33.54], [-4.98, 5.22, 33.53], [0.09, 5.12, 33.48], [-1.65, 2.66, 33.54], [-2.42, 5.16, 32.17], [0.77, 2.72, 32.25], [-2.49, 8.68, 32.28], [0.89, 6.33, 32.21], [2.48, 5.2, 32.22], [-0.65, 7.44, 32.37], [-1.64, 2.75, 30.88], [0.08, 5.37, 30.74]], "largest_force_eV_per_A": 0.07}, "notes_on_the_results": {"warnings": ["In the slab of Ba₂MgWO₆, the elements' potentials have shifted from the bulk's by amounts that differ by 0.30 eV, and their mean places its edges.", "Ba₂MgWO₆'s bare levels, and so the dipole, are those of its partly filled plane, and may be far from a real surface's. So may the line-up, where the crystals hardly bond.", "The joined cell has next to no gap in r²SCAN, so the offsets depend on how the states there are filled."]}, "run_times": ["structure search with the learned potential PET-MAD and D3 (154 atoms): 480 s on 16 vCPUs (AMD EPYC).", "r²SCAN+rVV10 potentials and edges of a bulk crystal in our DFT code, 2 runs (2 to 10 atoms): 4 to 14 s each on 16 vCPUs (AMD EPYC).", "HSE06 band edges of a bulk crystal in our DFT code, 2 runs (2 to 10 atoms): 8 to 14 s each on 16 vCPUs (AMD EPYC, Intel Xeon).", "r²SCAN+rVV10 relaxation of a slab in our DFT code, 3 runs (70 to 154 atoms): 66 to 359 s each on 16 vCPUs (AMD EPYC, Intel Xeon).", "r²SCAN+rVV10 single point of a slab in our DFT code, 3 runs (70 to 154 atoms): 38 to 241 s each on 16 vCPUs (AMD EPYC)."]}